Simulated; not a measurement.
{"formula": "FrCrP2S7", "space_group": "C2", "property": "altermagnetism and spin splitting", "method": {"name": "r²SCAN+rVV10", "program": "dft", "known_error": "Its classing of a given order agreed with a second analysis for all 137 antiferromagnets in our tests, so it is as sure as the calculated order and structure."}, "notes": ["In the calculated order, spins are opposed in all of the Cr–Cr pairs at 6.42 Å and in none at 6.86 Å. The real crystal's pattern can be another.", "The values leave out spin–orbit coupling.", "The remaining notes are on the crystal's structure and ground state.", "Nearly all the compounds of Fr from which the hull is built are copies of like elements' compounds, so a missing competing phase is likelier than usual.", "Without a U, the gap in r²SCAN+rVV10 of a compound with moments on an open d shell can be several times too narrow.", "r²SCAN+rVV10 can choose the wrong magnetic order, or give one to a crystal that really has none."], "structure": {"cell": {"a": 8.615, "b": 9.529, "c": 6.861, "beta": 97.36}, "sites": [["Fr", "2a", 0, 0, 0], ["Cr", "2b", 0, 0.4118, 0.5], ["P", "4c", 0.1998, 0.7617, 0.5735], ["S", "2b", 0, 0.8948, 0.5], ["S", "4c", 0.1374, 0.588, 0.7118], ["S", "4c", 0.1593, 0.3841, 0.2377], ["S", "4c", 0.1832, 0.2402, 0.6619]], "relaxed_in": "r²SCAN+rVV10", "starting_structure": "a guess, made by putting other elements into another crystal's structure, with its cell estimated from like compounds, by learned potentials and a fit to DFT's volumes"}, "values": {"is_altermagnet": false, "largest_spin_moment_within_a_sphere_μB": 2.71}, "ground_state": {"method": "r²SCAN+rVV10", "program": "dft", "energy_above_hull_meV_per_atom": 0, "magnetic_order": "antiferromagnetic"}, "notes_on_the_results": {"notes": ["It isn't an altermagnet, since a translation takes one spin's atoms to the other's, which makes the two spins' bands the same at every k-point. None of the orders that were searched is one."]}}